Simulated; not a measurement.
{"property": "how strain changes a point defect's energies", "host": "In0.5Ga0.5As ordered in (001) planes", "formula": "InGaAs2", "defect": "Sn on a site of In", "symbol": "Sn_In", "method": "Plane-wave PAW DFT, in a supercell of 256 sites with one k-point away from Γ, Gaussian smearing of 0.01 eV and no symmetry, at 0 K and without vibrations, dispersion or spin–orbit coupling. Each charge starts from its own lowest site, structure and spin, which a search of many sites, rebonded shapes and random moves had found in r²SCAN and HSE06, without strain and with an older build. HSE06 relaxed the atoms to 0.005 eV/Å without strain, and to 0.01 at each strain of the series. DD-r²SCAN and r²SCAN each moved the atoms again, without strain. Each method has its own lattice and elastic constants, and its cutoff's middle is 390 eV in HSE06, 450 eV in DD-r²SCAN and 450 eV in r²SCAN. DD-r²SCAN is a dielectric-dependent global hybrid on r²SCAN, whose 8.0% of exact exchange is the inverse of r²SCAN's optical permittivity. Each relaxed cell was searched for lower electronic states. A strained one starts from the unstrained structure and magnetic order, so another form may come lower under strain. Dipoles come from the stress less the perfect supercell's, averaged over the defect's own symmetry. Charged formation energies have Kumagai and Oba's correction, with r²SCAN's static permittivity and its slope in the strain. Their dipoles take the band edge's own slope, in place of the program's estimated offset.", "known_error": "Against measurements, and as a share of their mean size, HSE06 missed the volumes of 12 dopants in Si, Ge, GaAs and diamond by 20% on average, the pressure shifts of 16 levels in Si, Ge, GaAs and InP by 19%, and the traceless dipoles of 6 defects in Si and diamond by 26%, with every clear sign right. Most of those levels' shifts are largely the band's own. No other host was checked, and so no oxide or nitride.", "definitions": "Strain and stress are positive in tension. The conventional cell's a lies along x and its b in the plane of x and y, and tensors are listed as xx, yy, zz, yz, xz and xy. The elastic dipole is minus the formation energy's slope in the strain, with the atoms' chemical potentials fixed. The relaxation volume is that energy's slope in the pressure, where 1 Å³ is 6.24 meV/GPa. It's the crystal's change of volume at a fixed number of sites. An atom's listed neighbours are only its nearest, and may leave out bonds that are over about a tenth longer. This ordered cell's [1 0 0] is zinc blende's [1 1 0]. A charged defect's values depend on where its electrons go, and have the Fermi level tied to the valence band's top unless they name the conduction band. Where a strain splits either edge, dipoles and slopes take its mean, while the series takes the highest valence state and the lowest conduction one. Under biaxial strain the crystal is a film on the named plane with a free face, and under uniaxial stress a bar along the named direction with free sides, both by linear elasticity. The values hold only for the printed form and its copies under the host's symmetry. Any form on an unlike site or along an unlike bond wasn't strained, though it can lie close in energy and have slopes of the other sign.", "notes": [], "host_crystal": {"space_group": "P-4m2", "a_b_c_Å": {"HSE06": [4.16, 4.16, 5.926], "DD-r²SCAN": [4.144, 4.144, 5.91], "r²SCAN": [4.153, 4.153, 5.922]}, "volume_per_atom_Å3": {"HSE06": 25.64, "DD-r²SCAN": 25.38, "r²SCAN": 25.54}, "bulk_modulus_GPa": {"HSE06": 64, "DD-r²SCAN": 66, "r²SCAN": 64}, "elastic_constants_in_HSE06_GPa": {"C11": 119, "C12": 24, "C13": 47, "C33": 100, "C44": 47, "C66": 25}, "band_gap_eV": {"HSE06": 0.61, "DD-r²SCAN": 0.67, "r²SCAN": 0.3}, "gap_under_pressure_meV_per_GPa": {"HSE06": 103.9, "DD-r²SCAN": 99.5, "r²SCAN": 96.0}, "dipole_to_add_per_unit_charge_for_the_conduction_band_in_HSE06_eV": [5.9, 5.9, 8.3, 0.0, 0.0, 0.0]}, "states": [{"charge": 1, "net_spin_μB": 0, "structure_in_HSE06": {"point_group_within_0.04_Å": "-42m", "in_words": "One Sn has 4 As at 2.62 Å, and lies on a site of In, which in the perfect crystal has 4 neighbours at a mean 2.62 Å.", "nearest_atoms_Å": ["Sn 0.00 0.00 0.00", "As 0.00 -2.08 1.59", "As -2.08 0.00 -1.59", "As 2.09 0.00 -1.59", "As 0.00 2.08 1.59"]}, "Bader_charges_and_volumes_in_HSE06": "Sn +0.85 e and 24.8 Å³; the perfect host's As -0.83 e and 31.3 Å³; the perfect host's Ga +0.83 e and 17.1 Å³; the perfect host's In +0.84 e and 22.9 Å³", "elastic_dipole_eV": {"HSE06": [2.0, 2.0, -1.3, 0.0, 0.0, 0.0], "DD-r²SCAN": [2.1, 2.1, -1.2, 0.0, 0.0, 0.0], "r²SCAN": [2.2, 2.2, -1.0, 0.0, 0.0, 0.0]}, "relaxation_volume_Å3": {"HSE06": 2.4, "DD-r²SCAN": 2.6, "r²SCAN": 3.0}, "relaxation_volume_with_the_Fermi_level_at_the_conduction_band_Å3": {"HSE06": 19.1, "DD-r²SCAN": 18.6, "r²SCAN": 18.3}, "slopes_of_the_formation_energy": {"meV_per_%_of_biaxial_strain": {"(0 0 1)": {"HSE06": -52, "DD-r²SCAN": -54, "r²SCAN": -54}}, "meV_per_%_of_strain_under_uniaxial_stress": {"[1 0 0]": {"HSE06": -25, "DD-r²SCAN": -27, "r²SCAN": -26}}}}], "agreement_of_the_methods": "Each of the defect's volumes and slopes has 3 methods. Of the 4 that aren't close to zero, they agree on every sign, and their range is a median 4% of the largest size.", "series_in_HSE06": {"hydrostatic_pressure": {"volume_change_%": [-1.5, 0.0, 1.5], "pressure_GPa": [1.0, 0.0, -0.92], "band_gap_eV": [0.708, 0.608, 0.509], "charge_+1": {"change_in_formation_energy_meV": [14, 0, -14], "the_same_at_the_conduction_band_meV": [114, 0, -113], "mean_distance_from_Sn_to_its_4_nearest_As_Å": [2.607, 2.62, 2.632]}}, "biaxial_strain_on_(0 0 1)": {"strain_%": [-2.0, -1.0, 0.0, 1.0, 2.0], "stress_GPa": [-2.12, -1.02, 0.0, 0.96, 1.85], "volume_change_per_unit_strain": 1.05, "band_gap_eV": [0.675, 0.645, 0.608, 0.566, 0.484], "rise_of_the_valence_top_beyond_its_mean_slope_meV": [7, 2, 0, 1, 41], "what_spin–orbit_coupling_would_add_to_that_rise_meV": [1, 0, 0, 0, -10], "charge_+1": {"change_in_formation_energy_meV": [112, 54, 0, -50, -61], "the_same_at_the_conduction_band_meV": [179, 91, 0, -92, -185], "mean_distance_from_Sn_to_its_4_nearest_As_Å": [2.607, 2.613, 2.62, 2.627, 2.633]}}, "uniaxial_stress_along_[1 0 0]": {"strain_%": [-1.0, 0.0, 1.0], "stress_GPa": [-0.99, 0.0, 0.95], "volume_change_per_unit_strain": 0.52, "band_gap_eV": [0.587, 0.608, 0.552], "rise_of_the_valence_top_beyond_its_mean_slope_meV": [39, 0, 36], "what_spin–orbit_coupling_would_add_to_that_rise_meV": [-29, 0, -25], "charge_+1": {"change_in_formation_energy_meV": [65, 0, 10], "the_same_at_the_conduction_band_meV": [44, 0, -46], "mean_distance_from_Sn_to_its_4_nearest_As_Å": [2.617, 2.62, 2.623]}}}, "run_times": ["HSE06 relaxation and search for lower states of the perfect supercell, in the DFT code (256 atoms): 104 s on one H200.", "HSE06 relaxation and search for lower states, in the DFT code (256 atoms): 97 s on one H200.", "HSE06 relaxations and searches for lower states under strain of the perfect supercell, in the DFT code, 3 runs (256 atoms): 194 to 353 s each on one H200.", "HSE06 relaxations and searches for lower states under strain, in the DFT code (256 atoms): 705 s on one H200.", "DD-r²SCAN relaxation and search for lower states of the perfect supercell, in the DFT code (256 atoms): 133 s on one H200.", "DD-r²SCAN relaxation and search for lower states, in the DFT code (256 atoms): 128 s on one H200.", "r²SCAN relaxation and search for lower states of the perfect supercell, in the DFT code (256 atoms): 312 s on 32 vCPUs (AMD EPYC).", "r²SCAN relaxation and search for lower states, in the DFT code (256 atoms): 305 s on 32 vCPUs (AMD EPYC)."]}